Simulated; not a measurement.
{"material": "P4₁2₁2 TeO₂(110) on P-3m1 CaI₂(0001)", "family": "junctions of semiconductors and insulators", "design": {"substrate": "CaI2", "film": "TeO2", "fit": 1}, "method": "One abrupt interface between two stoichiometric slabs in vacuum, at 0 K, with the film strained to the substrate. Indices are on the axes of each space group's standard setting. Each crystal was relaxed beforehand in r²SCAN+rVV10 in VASP. The learned potential PET-MAD ranked its faces and endings, and with D3 chose the arrangement, and but for magnetic metals and some other magnets set the film's thinning and inner displacements and each slab's far face, which DFT holds as they are. r²SCAN+rVV10 in our DFT code (PAW, 480 eV, dipole correction) relaxed up to 6 Å on each side of the interface, and the same atoms of each slab alone, for up to three pairs of endings. The values are those of the pair with the highest work of separation less the cost of its two cuts, which is the potential's less what the bare slabs gain in DFT. Band edges are those of the unstrained bulk crystals in HSE06, plus any spin–orbit shift from r²SCAN in VASP, lined up by the atoms' potentials in each slab's middle, and followed to the interface along any field there.", "check_against_measurements": {"summary": "The valence offsets were compared with published measurements on 103 pairs, whatever face was measured, and the conduction offsets on 40, many of them derived from measured gaps. They were 0.91 and 0.93 eV off (root mean square). Half of the valence offsets were within 0.38 eV, but 19 missed by over 1 eV, and the worst by 3.9 eV. Sorted afterwards, those with a face that is said to be made neutral by a partly filled plane, or with a warning of a field, did no better than predicting no change, and those with a gap of over 6 eV were about 1.2 eV off. The work and the dipole are unchecked. About a fifth of the library was added after this comparison: most of its magnets, ordered alloys and semimetals, every crystal of over 24 atoms, and those with Pr, Nd or a noble gas.", "properties": {"valence offset": {"bar": "missed, with a mean error in a change of 0.92 eV, against a bar of 0.35 and 1.76 for predicting no change", "least_change_taken_as_resolved": "0.95 eV"}, "conduction offset": {"bar": "missed, with a mean error in a change of 0.70 eV, against a bar of 0.35 and 1.42 for predicting no change", "least_change_taken_as_resolved": "0.95 eV"}}}, "known_limit": "An outer plane is only partly filled on TeO₂(110) (which keeps O of a plane of TeO₂). Such a face's bare levels may be far from a real surface's, and so may the line-up where the crystals hardly bond. The comparison with measurements didn't count these among its partly filled polar planes.", "warnings": ["Nothing tests whether the two crystals would react, or whether this interface could be grown. Other faces, endings or oxygen contents can give very different values."], "caution": "Some of these results are doubtful; see the notes after them.", "substrate": {"formula": "CaI2", "space_group": "P-3m1", "lattice_lengths_A": [4.473, 4.473, 6.988], "face": "(0001)", "cells_in_the_ending": 1, "outer_planes_before_relaxing": "I, Ca at 1.8 Å", "hse06_gap_eV": 4.28, "r2scan_rvv10_gap_without_spin_orbit_coupling_eV": 3.91, "spin_orbit_coupling_included": true, "bare_ionisation_energy_eV": 6.77, "bare_electron_affinity_eV": 2.49}, "film": {"formula": "TeO2", "space_group": "P4_12_12", "lattice_lengths_A": [4.776, 4.776, 7.6], "face": "(110)", "cells_in_the_ending": 1, "outer_planes_before_relaxing": "O, Te₂ at 0.5 Å, O at 0.8 Å, O₂ at 1.7 Å", "note": "The lattice lengths are the unstrained crystal's, and the bare levels the strained film's.", "hse06_gap_eV": 4.13, "r2scan_rvv10_gap_without_spin_orbit_coupling_eV": 3.46, "spin_orbit_coupling_included": true, "bare_ionisation_energy_eV": 6.54, "bare_electron_affinity_eV": 2.42}, "fit": "2 cells of TeO₂(110) on 6 of CaI₂(0001), with [001] along [1-100], in 103.9 Å² and 198 atoms; the film is strained by +1.9% and −0.7% in the plane and −0.6% along its normal", "values": {"valence_offset_eV": -0.2, "conduction_offset_eV": -0.35, "work_of_separation_J_per_m2": 0.21, "shortest_distance_across_A": 2.25, "interface_dipole_eV": -0.43, "alignment": "staggered (type II), with the lower conduction edge in TeO₂ and the higher valence edge in CaI₂"}, "standard_errors": {"work_of_separation_J_per_m2": 0.03, "valence_offset_eV": 0.47, "conduction_offset_eV": 0.47, "interface_dipole_eV": 0.25, "shortest_distance_across_A": 0.64}, "definitions": {"valence_offset_eV": "The film's valence edge less the substrate's.", "conduction_offset_eV": "The film's conduction edge less the substrate's.", "work_of_separation_J_per_m2": "The energy to part the interface into two relaxed slabs, with the film still strained.", "shortest_distance_across_A": "The shortest distance between an atom of the substrate and one of the film.", "interface_dipole_eV": "How far joining raises the film's levels against the substrate's, from where a common vacuum level puts them.", "standard_errors": "Rough allowances for tied endings, a field in a slab, charge in r²SCAN's bands or a semimetal's gap on the k-mesh. They aren't statistical, and leave out the method's own error."}, "search": ["the learned potential PET-MAD, with D3's dispersion, relaxed 32 placings of 2 pairs of endings, and has a work of separation of 0.23 J/m² for this one", "CaI₂ ends, before relaxing and in one cell of its face, in I, Ca at 1.8 Å", "TeO₂ ends, before relaxing and in one cell of its face, in O, Te₂ at 0.5 Å, O at 0.8 Å, O₂ at 1.7 Å", "TeO₂ is chiral, and the search may have laid it in either hand"], "other_endings": ["in the same DFT with TeO₂ ending in Te₂, O₂ at 0.4 Å, O₂ at 1.3 Å, O₂ at 2.0 Å, which ranks 0.01 J/m² behind: valence offset +0.74 eV, conduction offset +0.58 eV, dipole +0.08 eV and work of separation 0.14 J/m² (its joined cell's furthest atom, of O, moved 1.09 Å)", "another pair of endings ties with the first, in this ranking or in the potential's alone, so its values could have come first"], "bonding": "shortest distance across 2.25 Å (O–Ca, the film's atom first); contacts within 1.17 times their covalent radii and 0.7 Å of both atoms' shortest: O–Ca 1.0 per nm² at 2.25 Å", "structure": {"cell_A": [[0.0, 7.747, 0.0], [-13.418, 0.0, 0.0], [0.0, 0.0, 56.0]], "symbols": "I Ca I I Ca I I Ca I I Ca I I Ca I I Ca I I Ca I I Ca I I Ca I I Ca I I Ca I I Ca I I Ca I I Ca I I Ca I I Ca I I Ca I I Ca I O Te Te O O O O O O O Te Te Te Te O O O O O O O O Te Te Te Te O O O O O O O O Te Te Te Te O O O O O O O O Te Te Te Te O O O O O O O O Te Te Te Te O O O O O O O Te Te O O Te Te O O O O O O O Te Te Te Te O O O O O O O O Te Te Te Te O O O O O O O O Te Te Te Te O O O O O O O O Te Te Te Te O O O O O O O O Te Te Te Te O O O O O O O Te Te O", "substrate_atoms": 54, "positions_from_the_learned_potential_A": [[-6.71, 1.29, 7.45], [-8.95, 7.74, 9.22], [-8.95, 2.58, 10.99], [-6.71, 1.29, 14.46], [-8.95, -0.0, 16.24], [-8.95, 2.58, 18.02], [-7.04, 1.29, 21.71], [-9.08, 0.01, 24.39], [-9.03, 3.03, 25.2], [-8.95, 5.16, 7.45], [-11.19, 3.87, 9.22], [-11.18, 6.46, 10.99], [-8.95, 5.16, 14.46], [-11.18, 3.87, 16.24], [-11.18, 6.46, 18.02], [-8.98, 5.44, 21.8], [-11.24, 3.79, 23.07], [-11.79, 6.18, 24.95], [-2.24, 1.29, 7.45], [-4.48, 7.74, 9.22], [-4.47, 2.58, 10.99], [-2.24, 1.29, 14.46], [-4.47, -0.0, 16.24], [-4.47, 2.58, 18.02], [-2.31, 1.29, 21.19], [-4.55, 0.06, 22.92], [-4.42, 2.54, 24.9], [-4.47, 5.16, 7.45], [-6.71, 3.87, 9.22], [-6.71, 6.46, 10.99], [-4.47, 5.16, 14.46], [-6.71, 3.87, 16.24], [-6.71, 6.46, 18.02], [-4.58, 5.11, 21.32], [-6.74, 3.92, 23.24], [-6.31, 6.46, 25.06], [-11.18, 1.29, 7.45], [-0.0, 7.74, 9.22], [-0.0, 2.58, 10.99], [-11.18, 1.29, 14.46], [0.0, 0.0, 16.24], [0.0, 2.58, 18.02], [-10.99, 1.12, 21.67], [-0.1, 7.74, 22.91], [-0.11, 2.46, 24.83], [-0.0, 5.16, 7.45], [-2.24, 3.87, 9.22], [-2.24, 6.46, 10.99], [-13.42, 5.16, 14.46], [-2.24, 3.87, 16.24], [-2.24, 6.46, 18.02], [-0.03, 5.08, 21.26], [-2.29, 3.81, 22.99], [-2.33, 6.43, 24.65], [-5.6, 4.36, 48.55], [-4.09, 3.68, 47.84], [-13.38, 1.41, 47.73], [-4.77, 1.84, 47.51], [-0.8, 2.63, 46.61], [-6.64, 7.63, 46.68], [-3.34, 6.79, 45.87], [-4.28, 3.95, 45.93], [-1.75, 4.69, 45.11], [-5.8, 5.74, 44.86], [-3.72, 5.43, 44.72], [-0.57, 3.34, 44.56], [-6.96, 7.18, 44.6], [-3.75, 1.38, 44.41], [-5.79, 0.87, 44.19], [-1.72, 1.89, 44.11], [-4.2, 2.79, 43.22], [-3.37, 7.71, 43.21], [-6.77, 6.75, 42.52], [-0.92, 3.89, 42.56], [-5.16, 4.76, 41.63], [-2.5, 5.84, 41.62], [-0.47, 5.29, 41.36], [-3.95, 3.36, 41.2], [-3.71, 7.23, 41.2], [-0.47, 1.42, 41.03], [-2.5, 0.89, 40.77], [-5.15, 1.96, 40.78], [-0.92, 2.84, 39.87], [-6.72, 0.01, 39.86], [-3.36, 6.7, 39.18], [-4.3, 3.89, 39.18], [-1.8, 4.76, 38.28], [-5.85, 5.84, 38.26], [-3.82, 5.29, 38.01], [-0.6, 3.36, 37.85], [-7.06, 7.23, 37.84], [-3.83, 1.42, 37.67], [-5.86, 0.89, 37.42], [-1.8, 1.96, 37.42], [-4.28, 2.84, 36.51], [-3.36, 0.01, 36.51], [-6.72, 6.7, 35.82], [-0.94, 3.89, 35.83], [-5.16, 4.76, 34.92], [-2.5, 5.84, 34.91], [-0.47, 5.29, 34.65], [-3.95, 3.36, 34.49], [-3.71, 7.23, 34.49], [-0.47, 1.42, 34.32], [-2.5, 0.89, 34.06], [-5.15, 1.96, 34.06], [-0.89, 2.9, 33.21], [-6.73, 0.03, 33.11], [-3.48, 6.65, 32.46], [-4.32, 3.85, 32.48], [-1.87, 4.71, 31.49], [-5.96, 5.79, 31.46], [-3.9, 5.24, 31.26], [-0.72, 3.25, 31.1], [-7.13, 7.25, 31.1], [-3.97, 1.52, 30.97], [-5.96, 0.85, 30.53], [-1.86, 1.78, 30.92], [-4.26, 2.9, 29.82], [-3.44, 0.02, 29.79], [-7.13, 6.58, 29.02], [-1.09, 3.58, 29.03], [-2.66, 5.77, 28.25], [-0.85, 5.1, 27.99], [-3.19, 7.66, 27.87], [-1.54, 0.58, 27.61], [-12.31, 4.36, 48.55], [-10.8, 3.68, 47.84], [-6.67, 1.41, 47.73], [-11.48, 1.84, 47.51], [-7.51, 2.63, 46.61], [-13.35, 7.63, 46.68], [-10.05, 6.79, 45.87], [-10.99, 3.95, 45.93], [-8.46, 4.69, 45.11], [-12.5, 5.74, 44.86], [-10.43, 5.43, 44.72], [-7.28, 3.34, 44.56], [-0.25, 7.18, 44.6], [-10.46, 1.38, 44.41], [-12.5, 0.87, 44.19], [-8.43, 1.89, 44.11], [-10.91, 2.79, 43.22], [-10.08, 7.71, 43.21], [-0.06, 6.75, 42.52], [-7.63, 3.89, 42.56], [-11.86, 4.76, 41.63], [-9.2, 5.84, 41.62], [-7.18, 5.29, 41.36], [-10.66, 3.36, 41.2], [-10.41, 7.23, 41.2], [-7.18, 1.42, 41.03], [-9.21, 0.89, 40.77], [-11.86, 1.96, 40.78], [-7.63, 2.84, 39.87], [-0.01, 0.01, 39.86], [-10.07, 6.7, 39.18], [-11.0, 3.89, 39.18], [-8.51, 4.76, 38.28], [-12.56, 5.84, 38.26], [-10.53, 5.29, 38.01], [-7.31, 3.36, 37.85], [-0.35, 7.23, 37.84], [-10.54, 1.42, 37.67], [-12.57, 0.89, 37.42], [-8.51, 1.96, 37.42], [-10.99, 2.84, 36.51], [-10.07, 0.01, 36.51], [-0.01, 6.7, 35.82], [-7.65, 3.89, 35.83], [-11.86, 4.76, 34.92], [-9.2, 5.84, 34.91], [-7.18, 5.29, 34.65], [-10.66, 3.36, 34.49], [-10.41, 7.23, 34.49], [-7.18, 1.42, 34.32], [-9.21, 0.89, 34.06], [-11.86, 1.96, 34.06], [-7.57, 2.9, 33.19], [-0.04, 0.07, 33.05], [-10.17, 6.68, 32.48], [-10.98, 3.81, 32.49], [-8.59, 4.78, 31.54], [-12.64, 5.72, 31.74], [-10.65, 5.25, 31.3], [-7.41, 3.37, 31.11], [-0.32, 7.15, 31.09], [-10.63, 1.59, 30.9], [-12.52, 0.67, 30.44], [-8.59, 1.92, 30.91], [-11.06, 3.02, 29.86], [-9.9, 0.34, 29.49], [-13.29, 6.17, 29.16], [-7.84, 3.76, 29.06], [-9.9, 5.63, 28.34], [-7.96, 5.28, 27.99], [-10.63, 7.38, 27.88], [-9.27, 7.71, 26.66]], "relaxed_positions_A": [[-6.71, 1.29, 7.45], [-8.95, 7.74, 9.22], [-8.95, 2.58, 10.99], [-6.71, 1.29, 14.46], [-8.95, 0.0, 16.24], [-8.95, 2.58, 18.02], [-7.04, 1.32, 21.69], [-9.14, 0.03, 24.42], [-9.05, 3.05, 25.21], [-8.95, 5.16, 7.45], [-11.19, 3.87, 9.22], [-11.18, 6.46, 10.99], [-8.95, 5.16, 14.46], [-11.18, 3.87, 16.24], [-11.18, 6.46, 18.02], [-9.0, 5.46, 21.8], [-11.26, 3.81, 23.09], [-11.83, 6.19, 24.96], [-2.24, 1.29, 7.45], [-4.48, 7.74, 9.22], [-4.47, 2.58, 10.99], [-2.24, 1.29, 14.46], [-4.47, 0.0, 16.24], [-4.47, 2.58, 18.02], [-2.33, 1.31, 21.19], [-4.58, 0.08, 22.93], [-4.44, 2.56, 24.92], [-4.47, 5.16, 7.45], [-6.71, 3.87, 9.22], [-6.71, 6.46, 10.99], [-4.47, 5.16, 14.46], [-6.71, 3.87, 16.24], [-6.71, 6.46, 18.02], [-4.59, 5.13, 21.33], [-6.76, 3.94, 23.25], [-6.35, 6.5, 25.06], [-11.18, 1.29, 7.45], [-0.0, 7.74, 9.22], [-0.0, 2.58, 10.99], [-11.18, 1.29, 14.46], [0.0, 0.0, 16.24], [0.0, 2.58, 18.02], [-11.01, 1.14, 21.68], [-0.12, 7.75, 22.92], [-0.13, 2.47, 24.84], [-0.0, 5.16, 7.45], [-2.24, 3.87, 9.22], [-2.24, 6.46, 10.99], [-13.42, 5.16, 14.46], [-2.24, 3.87, 16.24], [-2.24, 6.46, 18.02], [-0.05, 5.1, 21.27], [-2.31, 3.82, 23.02], [-2.36, 6.45, 24.65], [-5.58, 4.35, 48.57], [-4.07, 3.68, 47.85], [-13.36, 1.4, 47.74], [-4.75, 1.84, 47.53], [-0.79, 2.63, 46.63], [-6.62, 7.62, 46.69], [-3.33, 6.78, 45.89], [-4.26, 3.94, 45.95], [-1.73, 4.69, 45.13], [-5.78, 5.74, 44.88], [-3.7, 5.43, 44.73], [-0.56, 3.34, 44.57], [-6.95, 7.18, 44.61], [-3.74, 1.38, 44.43], [-5.78, 0.87, 44.2], [-1.71, 1.89, 44.12], [-4.18, 2.79, 43.23], [-3.35, 7.71, 43.23], [-6.75, 6.74, 42.53], [-0.9, 3.89, 42.58], [-5.14, 4.75, 41.65], [-2.48, 5.83, 41.63], [-0.45, 5.29, 41.38], [-3.93, 3.35, 41.22], [-3.69, 7.23, 41.21], [-0.46, 1.41, 41.04], [-2.48, 0.88, 40.79], [-5.13, 1.95, 40.79], [-0.9, 2.83, 39.88], [-6.7, 0.0, 39.88], [-3.34, 6.7, 39.19], [-4.28, 3.89, 39.2], [-1.78, 4.75, 38.29], [-5.83, 5.83, 38.28], [-3.81, 5.29, 38.02], [-0.58, 3.35, 37.86], [-7.04, 7.23, 37.86], [-3.81, 1.41, 37.69], [-5.84, 0.88, 37.43], [-1.78, 1.95, 37.43], [-4.26, 2.83, 36.53], [-3.35, 0.0, 36.52], [-6.7, 6.7, 35.84], [-0.92, 3.89, 35.84], [-5.14, 4.75, 34.94], [-2.48, 5.83, 34.92], [-0.45, 5.29, 34.67], [-3.93, 3.35, 34.5], [-3.69, 7.23, 34.5], [-0.46, 1.41, 34.33], [-2.48, 0.88, 34.07], [-5.13, 1.95, 34.08], [-0.86, 2.9, 33.23], [-6.72, 0.04, 33.11], [-3.44, 6.65, 32.47], [-4.29, 3.85, 32.49], [-1.84, 4.71, 31.5], [-5.93, 5.79, 31.49], [-3.88, 5.24, 31.28], [-0.71, 3.25, 31.13], [-7.1, 7.23, 31.13], [-3.96, 1.52, 31.0], [-5.93, 0.83, 30.54], [-1.84, 1.77, 30.96], [-4.22, 2.84, 29.8], [-3.41, 0.01, 29.84], [-7.07, 6.53, 29.04], [-1.1, 3.57, 29.07], [-2.65, 5.78, 28.26], [-0.86, 5.06, 28.01], [-3.18, 7.65, 27.93], [-1.56, 0.6, 27.66], [-12.29, 4.35, 48.57], [-10.78, 3.68, 47.85], [-6.65, 1.4, 47.74], [-11.46, 1.84, 47.53], [-7.5, 2.63, 46.63], [-13.33, 7.62, 46.69], [-10.04, 6.78, 45.89], [-10.97, 3.94, 45.95], [-8.44, 4.69, 45.13], [-12.49, 5.74, 44.88], [-10.41, 5.43, 44.73], [-7.26, 3.34, 44.57], [-0.24, 7.18, 44.61], [-10.44, 1.38, 44.43], [-12.48, 0.87, 44.2], [-8.42, 1.89, 44.12], [-10.89, 2.79, 43.23], [-10.06, 7.71, 43.23], [-0.04, 6.74, 42.53], [-7.61, 3.89, 42.58], [-11.85, 4.75, 41.65], [-9.19, 5.83, 41.63], [-7.16, 5.29, 41.38], [-10.64, 3.35, 41.22], [-10.4, 7.23, 41.21], [-7.16, 1.41, 41.04], [-9.19, 0.88, 40.79], [-11.84, 1.95, 40.79], [-7.61, 2.83, 39.88], [0.01, 0.0, 39.88], [-10.05, 6.7, 39.19], [-10.99, 3.89, 39.2], [-8.49, 4.75, 38.29], [-12.54, 5.83, 38.28], [-10.52, 5.29, 38.02], [-7.29, 3.35, 37.86], [-0.33, 7.23, 37.86], [-10.52, 1.41, 37.69], [-12.55, 0.88, 37.43], [-8.49, 1.95, 37.43], [-10.97, 2.83, 36.53], [-10.06, 0.0, 36.52], [0.01, 6.7, 35.84], [-7.63, 3.89, 35.84], [-11.85, 4.75, 34.94], [-9.19, 5.83, 34.92], [-7.16, 5.29, 34.67], [-10.64, 3.35, 34.5], [-10.4, 7.23, 34.5], [-7.16, 1.41, 34.33], [-9.19, 0.88, 34.07], [-11.84, 1.95, 34.08], [-7.55, 2.9, 33.21], [-0.02, 0.09, 33.04], [-10.15, 6.68, 32.48], [-10.95, 3.81, 32.5], [-8.56, 4.78, 31.54], [-12.61, 5.72, 31.73], [-10.62, 5.25, 31.33], [-7.39, 3.36, 31.16], [-0.29, 7.15, 31.11], [-10.59, 1.59, 30.9], [-12.48, 0.63, 30.42], [-8.57, 1.92, 30.95], [-11.02, 3.0, 29.85], [-9.86, 0.37, 29.48], [-13.28, 6.13, 29.14], [-7.8, 3.73, 29.1], [-9.83, 5.64, 28.37], [-7.91, 5.23, 28.03], [-10.62, 7.35, 27.93], [-9.34, 7.74, 26.66]], "largest_force_eV_per_A": 0.051}, "notes_on_the_results": {"warnings": ["The joined cell has rearranged, moving an atom of Ca in CaI₂ by 1.2 Å, and another search could end elsewhere."]}, "run_times": ["structure search with the learned potential PET-MAD and D3 (198 atoms): 695 s on 16 vCPUs (AMD EPYC).", "r²SCAN+rVV10 potentials and edges of a bulk crystal in our DFT code, 2 runs (3 to 12 atoms): 3 to 5 s each on 16 vCPUs (AMD EPYC).", "HSE06 band edges of a bulk crystal in our DFT code, 2 runs (3 to 12 atoms): 5 to 10 s each on 16 vCPUs (AMD EPYC).", "r²SCAN+rVV10 relaxation of a slab in our DFT code, 5 runs (54 to 198 atoms): 28 to 655 s each on 16 vCPUs (AMD EPYC, Intel Xeon).", "r²SCAN+rVV10 single point of a slab in our DFT code, 5 runs (54 to 198 atoms): 18 to 561 s each on 16 vCPUs (AMD EPYC)."]}